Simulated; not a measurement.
{"formula": "RhNb3Te6", "space_group": "P6_322", "property": "orbital make-up of the electronic states", "method": {"name": "r²SCAN, with Löwdin's projections of the states", "program": "our DFT code", "known_error": "In our tests on 61 crystals, our DFT code and VASP agreed within 0.05 eV on a centre and 1 point on a share nine times in ten, but another choice of orbitals often changes a share by 10 to 60% of itself, and typically moves a centre by 0.1 eV, or by 0.3 for an early metal's d and 0.7 for a metal's p."}, "notes": ["Our DFT code projects the states on free atoms' orbitals, made orthogonal by Löwdin's method, and our own script averages over energy, so counts and shares are approximate.", "A shell's centre is the mean energy of the middle 80% of its filled states, over all its element's atoms, and its marks are the means around their 10% and 90% points. Its count includes its share of the bonds, so a formally empty shell has one too.", "Energies are from the Fermi level, and states are counted down to −12 eV, or −17 for Nb 4d, Te 5s and Te 5p. A shell may have gaps between its marks, so its centre is a mean and needn't be a level. Weight in a distant band can pull a mark far out, and the centre too.", "Densities of states are of both spins, and are converged to about 5%, except beside narrow peaks and in dips. Those at the Fermi level are averaged over about 0.1 eV, so beside a steep edge they take in its tail.", "The rest of the states lies in shells that aren't named, such as most elements' outer s, or in no orbital, as between the atoms. Most metals' empty p shells aren't projected on, so their neighbours' counts and shares take in part of that weight.", "These states are calculated without spin–orbit coupling, which would split Te 5p."], "values": {"filled_shells": {"Rh 4d": {"electrons_per_atom": 8.4, "centre_eV": -2.97, "lower_mark_eV": -5.1, "upper_mark_eV": -1.1}, "Nb 4d": {"electrons_per_atom": 4.4, "centre_eV": -2.55, "lower_mark_eV": -7.0, "upper_mark_eV": -0.5}, "Te 5s": {"electrons_per_atom": 1.7, "centre_eV": -11.98, "lower_mark_eV": -12.9, "upper_mark_eV": -8.7}, "Te 5p": {"electrons_per_atom": 4.1, "centre_eV": -3.73, "lower_mark_eV": -5.7, "upper_mark_eV": -1.5}}, "states_at_the_fermi_level_per_eV_per_atom": 0.68, "mean_states_per_eV_per_atom_in_ranges_from_the_fermi_level": {"−1.5 to 0 eV": 0.56, "−0.3 to 0 eV": 0.6, "0 to 0.3 eV": 0.67, "0 to 1.5 eV": 0.45}, "shares_at_the_fermi_level_percent": {"Nb 4d": 52, "Te 5p": 23, "Rh 4d": 18, "Te 5s": 4, "the rest": 4}, "states_at_the_fermi_level_per_eV_per_atom_of_its_element": {"Rh 4d": 1.24, "Nb 4d": 1.18, "Te 5s": 0.043, "Te 5p": 0.26}}, "structure": {"cell": {"a": 6.496, "c": 13.355}, "sites": [["Rh", "2c", "1/3", "2/3", 0.25], ["Nb", "2a", 0, 0, 0], ["Nb", "4f", "1/3", "2/3", 0.4986], ["Te", "12i", 0.0061, 0.334, 0.8664]], "relaxed_in": "r²SCAN", "starting_structure": "a guess, made by putting other elements into a known structure and scaling its cell"}, "ground_state": {"method": "r²SCAN", "program": "our DFT code", "energy_above_hull_meV_per_atom": 53, "magnetic_order": "none"}, "notes_on_the_results": {"notes": ["Within 1.5 eV of the Fermi level the density of states, per eV and atom and averaged over about 0.1 eV, is highest (1.58) at the upper end of that range. Within 1.5 eV of the Fermi level it is lowest (0.013) at +0.90 eV."]}, "run_times": {"this_property": ["Our DFT code, r²SCAN single point with density of states (20 atoms, 147 k-points, 720-point k-mesh for the density of states): 2.0 min on 16 vCPUs (Intel Xeon)."]}}